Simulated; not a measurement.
{"series": "Adsorption of the methylsilanes on bare AlN(10-10)", "what_changes": "the number of methyl groups", "about": "These values are gathered from the members' own records, and the series may have further members that aren't given here. A pair of members is compared in the methods that have both. The methods disagree on it if two put it in opposite orders, each by more than any stated margin, and it's otherwise too close to tell if one is within that margin. Signs are counted likewise. A percentage is null where the mean size is within the margin. Agreement between methods doesn't show that they're right.", "quantities": [{"quantity": "adsorption energy, in eV", "methods_and_checks": ["Plane-wave PAW DFT, with one adsorbate in a periodic slab's cell. A learned potential proposed the poses, r²SCAN+rVV10 relaxed the best, and the other functionals took its lowest structure, which they relaxed again on metals and left as it was elsewhere, so another form may be lower in them. Each value is for the lowest structure found in which the adsorbate stays whole, counted from the clean slab and the free adsorbate, and is negative for binding. A member that reacted in every start, or in effect in its lowest structure, is missing. Reactions weren't searched for and no barrier was calculated, so a member with no remark on a lower product may be only metastable too. Members can also differ in their cell, as each one's coverage shows, and unlike surfaces in their slab's thickness and in how fully they're ended."], "members": [{"member": "SiH4", "note": "1.1 per nm²; H partly bonded to the surface's Al at 1.89 Å; the search also met a lower product of a reaction, at -2.58 eV in r²SCAN+rVV10; its class is unchecked against measurements", "r²SCAN+rVV10": -0.58, "rev-vdW-DF2": -0.53, "RPBE-D3": -0.54, "HSE06-D3": -0.71, "ωB97M-V": -0.6}, {"member": "SiHMe3", "note": "1.1 per nm²; H partly bonded to the surface's Al at 1.84 Å; the search also met a lower product of a reaction, at -2.80 eV in r²SCAN+rVV10; its class is unchecked against measurements", "r²SCAN+rVV10": -1.05, "rev-vdW-DF2": -0.93, "RPBE-D3": -0.95, "HSE06-D3": -1.25, "ωB97M-V": -1.08}, {"member": "SiMe4", "note": "1.1 per nm²; C partly bonded to the surface's Al at 2.53 Å; the search also met a lower product of a reaction, at -2.25 eV in r²SCAN+rVV10; its class is unchecked against measurements", "r²SCAN+rVV10": -0.98, "rev-vdW-DF2": -0.82, "RPBE-D3": -0.87, "HSE06-D3": -1.2, "ωB97M-V": -1.02}], "agreement": {"margin": 0.05, "all methods": {"on_each_member's_sign": {"agree": 3, "disagree": 0}, "on_each_pair's_order": {"agree": 2, "disagree": 0, "too_close_to_tell": 1}}, "rev-vdW-DF2 against r²SCAN+rVV10": {"on_each_member's_sign": {"agree": 3, "disagree": 0}, "on_each_pair's_order": {"agree": 3, "disagree": 0}, "mean_difference": 0.11, "mean_absolute_difference_as_percent_of_the_mean_size": 12.6, "mean_absolute_difference_in_changes_between_members_as_percent_of_their_mean_size": 23.4}, "RPBE-D3 against r²SCAN+rVV10": {"on_each_member's_sign": {"agree": 3, "disagree": 0}, "on_each_pair's_order": {"agree": 3, "disagree": 0}, "mean_difference": 0.0833, "mean_absolute_difference_as_percent_of_the_mean_size": 9.6, "mean_absolute_difference_in_changes_between_members_as_percent_of_their_mean_size": 14.9}, "HSE06-D3 against r²SCAN+rVV10": {"on_each_member's_sign": {"agree": 3, "disagree": 0}, "on_each_pair's_order": {"agree": 2, "disagree": 0, "too_close_to_tell": 1}, "mean_difference": -0.183, "mean_absolute_difference_as_percent_of_the_mean_size": 21.1, "mean_absolute_difference_in_changes_between_members_as_percent_of_their_mean_size": 19.1}, "ωB97M-V against r²SCAN+rVV10": {"on_each_member's_sign": {"agree": 3, "disagree": 0}, "on_each_pair's_order": {"agree": 3, "disagree": 0}, "mean_difference": -0.03, "mean_absolute_difference_as_percent_of_the_mean_size": 3.4, "mean_absolute_difference_in_changes_between_members_as_percent_of_their_mean_size": 4.3}}}]}